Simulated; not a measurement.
{"formula": "Y2Pd4GaSn3", "space_group": "P-4m2", "property": "Bader charges", "method": {"name": "r²SCAN, with Bader's analysis of the density", "program": "our DFT code", "known_error": "In our tests on over 100 crystals, our DFT code's and VASP's mean charges of an element differed by 0.01 e in the median, and by about 0.3 e at most, in perchlorates, where our DFT code's match a calculation with all the electrons."}, "notes": ["Sites are numbered by element in the order of the structure's list, and are given only where an element's atoms differ by 0.05 e or more.", "A Bader charge is not an oxidation state: in a salt it's usually smaller, and in an alloy it also counts how the atoms share the space.", "Our own script averages the atoms' charges, and gives any maximum of the density on a bond between two like atoms of a non-metal or metalloid to those atoms.", "Electrons between the atoms, as in an electride, count as an atom's unless the density has a maximum there.", "The values leave out spin–orbit coupling."], "structure": {"cell": {"a": 4.364, "c": 10.905}, "sites": [["Y", "2g", 0, 0.5, 0.2556], ["Pd", "1a", 0, 0, 0], ["Pd", "1b", 0.5, 0.5, 0], ["Pd", "2g", 0, 0.5, 0.6294], ["Ga", "1c", 0.5, 0.5, 0.5], ["Sn", "1d", 0, 0, 0.5], ["Sn", "2g", 0, 0.5, 0.8645]], "relaxed_in": "r²SCAN", "starting_structure": "a guess, made by putting other elements into a known structure and scaling its cell"}, "values": {"mean_charges_e": {"Y": 1.76, "Pd": -0.99, "Ga": 0.15, "Sn": 0.09}, "charges_of_unlike_sites_e": {"Pd1": -0.75, "Pd2": -0.75, "Pd3": -1.23, "Sn1": 0.18, "Sn2": 0.05}, "mean_basin_volumes_Å3": {"Y": 17.3, "Pd": 22.4, "Ga": 17.0, "Sn": 22.1}}, "ground_state": {"method": "r²SCAN", "program": "our DFT code", "energy_above_hull_meV_per_atom": 63, "magnetic_order": "none"}, "run_times": {"this_property": ["Our DFT code, r²SCAN single point with Bader charges (10 atoms, 432 k-points): 62 s on 4 vCPUs (Intel Xeon)."]}}